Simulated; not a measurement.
{"formula": "Eu3AsSe2", "space_group": "Immm", "property": "orbital make-up of the electronic states", "method": {"name": "r²SCAN+rVV10, with Löwdin's projections of the states", "program": "our DFT code", "known_error": "In our tests on 61 crystals, our DFT code and VASP agreed within 0.05 eV on a centre and 1 point on a share nine times in ten, but another choice of orbitals often changes a share by 10 to 60% of itself, and typically moves a centre by 0.1 eV, or by 0.3 for an early metal's d and 0.7 for a metal's p."}, "notes": ["Our DFT code projects the states on free atoms' orbitals, made orthogonal by Löwdin's method, and our own script averages over energy, so counts and shares are approximate.", "A shell's centre is the mean energy of the middle 80% of its filled states, over all its element's atoms, and its marks are the means around their 10% and 90% points. Its count includes its share of the bonds, so a formally empty shell has one too.", "Energies are from the Fermi level, and states are counted down to −12 eV, or −17 for Eu 5d, As 4s, As 4p and Se 4p. A shell may have gaps between its marks, so its centre is a mean and needn't be a level. Weight in a distant band can pull a mark far out, and the centre too.", "Densities of states are of both spins, and are converged to about 5%, except beside narrow peaks and in dips. Those at the Fermi level are averaged over about 0.1 eV, so beside a steep edge they take in its tail.", "The rest of the states lies in shells that aren't named, such as most elements' outer s, or in no orbital, as between the atoms. Most metals' empty p shells aren't projected on, so their neighbours' counts and shares take in part of that weight.", "The d shell of Eu is wide enough to take in part of the neighbours' states, so its weight in the filled states and at the Fermi level can be too high.", "These states are calculated without spin–orbit coupling, which would split Eu 4f and Se 4p.", "The remaining notes are on the crystal's structure and ground state.", "r²SCAN can make the volume of a compound of divalent Eu 5% too small."], "caution": "The crystal's structure or ground state is in some doubt; see the notes after the results.", "structure": {"cell": {"a": 4.274, "b": 6.048, "c": 12.882}, "sites": [["Eu", "2a", 0, 0, 0], ["Eu", "4i", 0, 0, 0.3374], ["As", "2d", 0.5, 0, 0.5], ["Se", "4j", 0.5, 0, 0.1681]], "relaxed_in": "r²SCAN+rVV10", "starting_structure": "a guess, made by putting other elements into another crystal's structure, and relaxing or resizing it with learned potentials"}, "values": {"filled_shells": {"Eu 5d": {"electrons_per_atom": 1.5, "centre_eV": null, "lower_mark_eV": null, "upper_mark_eV": -0.9}, "Eu 4f": {"electrons_per_atom": 6.7, "centre_eV": -0.28, "lower_mark_eV": -0.5, "upper_mark_eV": -0.1}, "As 4s": {"electrons_per_atom": 1.4, "centre_eV": -9.56, "lower_mark_eV": -9.7, "upper_mark_eV": -9.3}, "As 4p": {"electrons_per_atom": 3.8, "centre_eV": -1.4, "lower_mark_eV": -2.4, "upper_mark_eV": -0.9}, "Se 4p": {"electrons_per_atom": 4.6, "centre_eV": -3.04, "lower_mark_eV": -3.9, "upper_mark_eV": -2.2}}, "states_at_the_fermi_level_per_eV_per_atom": 1.25, "mean_states_per_eV_per_atom_in_ranges_from_the_fermi_level": {"−1.5 to 0 eV": 2.64, "−0.3 to 0 eV": 6.46, "0 to 0.3 eV": 0.52, "0 to 1.5 eV": 0.19}, "shares_at_the_fermi_level_percent": {"Eu 4f": 88, "Eu 5d": 5, "As 4p": 4, "Se 4p": 3, "the rest": 1}, "states_at_the_fermi_level_per_eV_per_atom_of_its_element": {"Eu 5d": 0.13, "Eu 4f": 2.19, "As 4s": 0.004, "As 4p": 0.28, "Se 4p": 0.1}}, "ground_state": {"method": "r²SCAN+rVV10", "program": "our DFT code", "energy_above_hull_meV_per_atom": 0, "magnetic_order": "ferromagnetic"}, "notes_on_the_results": {"notes": ["Part of Eu 5d lies far down, among the s bands, which pull its lower mark down to −11.5 eV, and can pull its centre too, which comes out at −3.40 eV, so neither is given as a value.", "Within 1.5 eV of the Fermi level the density of states, per eV and atom and averaged over about 0.1 eV, is highest (10.73) at −0.30 eV. It stays above half of that from −0.42 to −0.12 eV. Within 1.5 eV of the Fermi level it is lowest (0.041) at +0.60 eV.", "The remaining notes are on the crystal's structure and ground state.", "r²SCAN puts europium's filled 4f states too high, which often closes a gap, and then makes its magnetic order unreliable. In that functional the crystal's electrons nearly fill whole bands, so the real one may well be a semiconductor.", "r²SCAN+rVV10 can choose the wrong magnetic order in a metal."]}, "run_times": {"this_property": ["Our DFT code, r²SCAN+rVV10 single point with density of states (6 atoms, 9×9×9 k-mesh, 16×16×16 k-mesh for the density of states, spin-polarised): 2.6 min on 16 vCPUs (Intel Xeon)."]}}